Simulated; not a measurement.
{"formula": "Fr2NaAlH6", "space_group": "Fm-3m", "property": "orbital make-up of the electronic states", "method": {"name": "r²SCAN, with Löwdin's projections of the states", "program": "our DFT code", "known_error": "In our tests on 61 crystals, our DFT code and VASP agreed within 0.05 eV on a centre and 1 point on a share nine times in ten, but another choice of orbitals often changes a share by 10 to 60% of itself, and typically moves a centre by 0.1 eV, or by 0.3 for an early metal's d and 0.7 for a metal's p."}, "notes": ["Our DFT code projects the states on free atoms' orbitals, made orthogonal by Löwdin's method, and our own script averages over energy, so counts and shares are approximate.", "A shell's centre is the mean energy of the middle 80% of its filled states, over all its element's atoms, and its marks are the means around their 10% and 90% points. Its count includes its share of the bonds, so a formally empty shell has one too.", "Energies are from the valence-band top, and states are counted down to −12 eV, or −17 for Al 3p. A shell may have gaps between its marks, so its centre is a mean and needn't be a level. Weight in a distant band can pull a mark far out, and the centre too.", "The shares of the highest filled and the lowest empty state are means over any states that are degenerate with them. Those within 0.3 eV can differ, since a flatter band nearby can outweigh that state.", "The values leave out spin–orbit coupling.", "The remaining notes are on the crystal's structure and ground state.", "Nearly all the compounds of Fr from which the hull is built are copies of like elements' compounds, so a missing competing phase is likelier than usual.", "The gap in r²SCAN is typically 20 to 30% too narrow, by our tests."], "caution": "Some of these results are doubtful; see the notes after them.", "values": {"filled_shells": {"Al 3p": {"electrons_per_atom": 2.1, "centre_eV": -2.14, "lower_mark_eV": -5.7, "upper_mark_eV": -1.5}, "H 1s": {"electrons_per_atom": 1.4, "centre_eV": -1.45, "lower_mark_eV": -5.3, "upper_mark_eV": -0.2}}, "shares_within_0.3_eV_of_the_valence_band_top_percent": {"H 1s": 95, "the rest": 5}, "shares_within_0.3_eV_of_the_conduction_band_bottom_percent": {"H 1s": 1, "Al 3p": 1, "the rest": 98}, "shares_of_the_highest_filled_state_percent": {"H 1s": 98, "the rest": 2}, "shares_of_the_lowest_empty_state_percent": {"the rest": 100}}, "structure": {"cell": {"a": 8.753}, "sites": [["Fr", "8c", 0.25, 0.25, 0.25], ["Na", "4a", 0, 0, 0], ["Al", "4b", 0.5, 0.5, 0.5], ["H", "24e", 0.2948, 0, 0]], "relaxed_in": "r²SCAN", "starting_structure": "a guess, made by putting other elements into another crystal's structure, with its cell estimated from like compounds, by learned potentials and a fit to DFT's volumes"}, "ground_state": {"method": "r²SCAN", "program": "our DFT code", "energy_above_hull_meV_per_atom": 9, "magnetic_order": "none"}, "notes_on_the_results": {"notes": ["The rest of the states lies in shells that aren't named, such as most elements' outer s, or in no orbital, as between the atoms. At the conduction-band bottom it is so large that the named shells are a poor description. Most metals' empty p shells aren't projected on, so their neighbours' counts and shares take in part of that weight."]}, "run_times": {"this_property": ["Our DFT code, r²SCAN single point with density of states (10 atoms, 5×5×5 k-mesh, 11×11×11 k-mesh for the density of states): 6 s on 16 vCPUs (Intel Xeon)."]}}